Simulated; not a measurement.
{"series": "Wet etching by H₂O₂ with HCl, as an oxidant, with 3 further water molecules: MH–H with two M′H₃ groups", "what_changes": "the elements M and M′", "about": "These values are gathered from the members' own records, and the series may have further members that aren't given here. A pair of members is compared in the methods that have both. The methods disagree on it if two put it in opposite orders, each by more than any stated margin, and it's otherwise too close to tell if one is within that margin. Signs are counted likewise. A percentage is null where the mean size is within the margin. Agreement between methods doesn't show that they're right.", "quantities": [{"quantity": "the free-energy barrier at 25 °C, in kJ/mol, as the largest rise from the separate reactants, their complex or an intermediate", "methods_and_checks": ["Each cluster is a free molecule, whose name gives the bond that breaks after a dash, or as atoms 1 and 2 of its SMILES, and one step's rate isn't a film's etch rate. The functionals' values are def2-TZVPD single points by PySCF 2.15.1, in SMD water unless another continuum is named, on B3LYP-D4's structures, which a learned potential proposed, and with B3LYP-D4's vibrations. Any CCSD(T) is Psi4 1.11's DLPNO, with MP2's correction to the basis limit and ωB97M-V's solvation. The separate reactants are the cluster alone, and the etchant with its waters, each at 1 mol/L but for water, which is pure. Every method's barrier is along the path whose top is the lowest found by ωB97M-V, though it may start from a minimum beside that path, and every method's highest free energy is on that same path, which needn't be the lowest by the other methods. These calculations missed their check against measurements. ωB97M-V's barriers are 13 kJ/mol (17%) off on average for molecules in water, and order 49 of 53 clearly different pairs rightly, but its differences are about as far off as the measured ones are large. Against films' etch rates it's 27 kJ/mol (30%) off for Si, Ge and their compounds, and 44 (54%) too low for metals' oxides. It orders only 24 of 35 clear pairs of films rightly, and wrongly makes nitride faster than silica in dilute HF, and Ge slower than Si in H₂O₂.", "In our oxidations by peroxides, ωB97M-V is on average 14 kJ/mol (about 12% of the barrier) above CCSD(T) at 100 highest saddles whose O–O is over 1.7 Å, by up to 49, but on average level with it at 292 shorter ones. So a barrier with a long O–O is probably too high, and its choice between two mechanisms with unlike O–O lengths is unreliable.", "The products' complex is the lowest oxidised form that was found, which may lie further steps beyond the last saddle.", "The etchant's parts start together, and the cost of bringing them together from a dilute bath is left out."], "members": [{"member": "SiH(SiH₃)₂–H", "note": "Oxidation in one step. Its zero leaves out the coming together of Cl⁻, H₃O⁺ and H₂O₂ from a dilute bath, whose free energy is +42 kJ/mol by ωB97M-V at 1 mol/L, from three waters round each.", "ωB97M-V": 140.3, "PBE0-D3(BJ)": 118.5, "r²SCAN-D4": 86.3, "LC-ωPBE-D3(BJ)": 161.5, "CCSD(T)": 127.6, "ωB97M-V in C-PCM": 139.6}, {"member": "SiH(GeH₃)₂–H", "note": "Oxidation in one step. Its zero leaves out the coming together of Cl⁻, H₃O⁺ and H₂O₂ from a dilute bath, whose free energy is +42 kJ/mol by ωB97M-V at 1 mol/L, from three waters round each.", "ωB97M-V": 141.9, "PBE0-D3(BJ)": 118.6, "r²SCAN-D4": 86.5, "LC-ωPBE-D3(BJ)": 162.2, "ωB97M-V in C-PCM": 143.1}, {"member": "GeH(SiH₃)₂–H", "note": "Oxidation in one step. Its zero leaves out the coming together of Cl⁻, H₃O⁺ and H₂O₂ from a dilute bath, whose free energy is +42 kJ/mol by ωB97M-V at 1 mol/L, from three waters round each. Its record lists a doubt.", "ωB97M-V": 129.6, "PBE0-D3(BJ)": 107.3, "r²SCAN-D4": 75.9, "LC-ωPBE-D3(BJ)": 149.6, "ωB97M-V in C-PCM": 131.8}, {"member": "GeH(GeH₃)₂–H", "note": "Oxidation in one step. Its zero leaves out the coming together of Cl⁻, H₃O⁺ and H₂O₂ from a dilute bath, whose free energy is +42 kJ/mol by ωB97M-V at 1 mol/L, from three waters round each. Its record lists a doubt.", "ωB97M-V": 126.4, "PBE0-D3(BJ)": 104.0, "r²SCAN-D4": 74.1, "LC-ωPBE-D3(BJ)": 145.3, "ωB97M-V in C-PCM": 133.8}], "agreement": {"margin": 4.0, "all methods": {"on_each_member's_sign": {"agree": 4, "disagree": 0}, "on_each_pair's_order": {"agree": 4, "disagree": 0, "too_close_to_tell": 2}}, "PBE0-D3(BJ) against ωB97M-V": {"on_each_member's_sign": {"agree": 4, "disagree": 0}, "on_each_pair's_order": {"agree": 4, "disagree": 0, "too_close_to_tell": 2}, "mean_difference": -22.5, "mean_absolute_difference_as_percent_of_the_mean_size": 16.7, "mean_absolute_difference_in_changes_between_members_as_percent_of_their_mean_size": 8.0}, "r²SCAN-D4 against ωB97M-V": {"on_each_member's_sign": {"agree": 4, "disagree": 0}, "on_each_pair's_order": {"agree": 4, "disagree": 0, "too_close_to_tell": 2}, "mean_difference": -53.9, "mean_absolute_difference_as_percent_of_the_mean_size": 40.0, "mean_absolute_difference_in_changes_between_members_as_percent_of_their_mean_size": 16.8}, "LC-ωPBE-D3(BJ) against ωB97M-V": {"on_each_member's_sign": {"agree": 4, "disagree": 0}, "on_each_pair's_order": {"agree": 4, "disagree": 0, "too_close_to_tell": 2}, "mean_difference": 20.1, "mean_absolute_difference_as_percent_of_the_mean_size": 14.9, "mean_absolute_difference_in_changes_between_members_as_percent_of_their_mean_size": 12.6}, "ωB97M-V in C-PCM against ωB97M-V": {"on_each_member's_sign": {"agree": 4, "disagree": 0}, "on_each_pair's_order": {"agree": 4, "disagree": 0, "too_close_to_tell": 2}, "mean_difference": 2.52, "mean_absolute_difference_as_percent_of_the_mean_size": 2.1, "mean_absolute_difference_in_changes_between_members_as_percent_of_their_mean_size": 44.2}}}, {"quantity": "the path's highest free energy above the separate reactants at 25 °C, in kJ/mol", "methods_and_checks": ["Each cluster is a free molecule, whose name gives the bond that breaks after a dash, or as atoms 1 and 2 of its SMILES, and one step's rate isn't a film's etch rate. The functionals' values are def2-TZVPD single points by PySCF 2.15.1, in SMD water unless another continuum is named, on B3LYP-D4's structures, which a learned potential proposed, and with B3LYP-D4's vibrations. Any CCSD(T) is Psi4 1.11's DLPNO, with MP2's correction to the basis limit and ωB97M-V's solvation. The separate reactants are the cluster alone, and the etchant with its waters, each at 1 mol/L but for water, which is pure. Every method's barrier is along the path whose top is the lowest found by ωB97M-V, though it may start from a minimum beside that path, and every method's highest free energy is on that same path, which needn't be the lowest by the other methods. These calculations missed their check against measurements. ωB97M-V's barriers are 13 kJ/mol (17%) off on average for molecules in water, and order 49 of 53 clearly different pairs rightly, but its differences are about as far off as the measured ones are large. Against films' etch rates it's 27 kJ/mol (30%) off for Si, Ge and their compounds, and 44 (54%) too low for metals' oxides. It orders only 24 of 35 clear pairs of films rightly, and wrongly makes nitride faster than silica in dilute HF, and Ge slower than Si in H₂O₂.", "In our oxidations by peroxides, ωB97M-V is on average 14 kJ/mol (about 12% of the barrier) above CCSD(T) at 100 highest saddles whose O–O is over 1.7 Å, by up to 49, but on average level with it at 292 shorter ones. So a barrier with a long O–O is probably too high, and its choice between two mechanisms with unlike O–O lengths is unreliable.", "The products' complex is the lowest oxidised form that was found, which may lie further steps beyond the last saddle.", "The etchant's parts start together, and the cost of bringing them together from a dilute bath is left out."], "members": [{"member": "SiH(SiH₃)₂–H", "ωB97M-V": 140.3, "PBE0-D3(BJ)": 118.5, "r²SCAN-D4": 86.3, "LC-ωPBE-D3(BJ)": 161.5, "CCSD(T)": 127.6, "ωB97M-V in C-PCM": 139.6}, {"member": "SiH(GeH₃)₂–H", "ωB97M-V": 141.9, "PBE0-D3(BJ)": 118.6, "r²SCAN-D4": 86.5, "LC-ωPBE-D3(BJ)": 162.2, "ωB97M-V in C-PCM": 143.1}, {"member": "GeH(SiH₃)₂–H", "ωB97M-V": 129.6, "PBE0-D3(BJ)": 107.3, "r²SCAN-D4": 75.9, "LC-ωPBE-D3(BJ)": 149.6, "ωB97M-V in C-PCM": 131.8}, {"member": "GeH(GeH₃)₂–H", "ωB97M-V": 126.4, "PBE0-D3(BJ)": 104.0, "r²SCAN-D4": 74.1, "LC-ωPBE-D3(BJ)": 145.3, "ωB97M-V in C-PCM": 133.8}], "agreement": {"margin": 4.0, "all methods": {"on_each_member's_sign": {"agree": 4, "disagree": 0}, "on_each_pair's_order": {"agree": 4, "disagree": 0, "too_close_to_tell": 2}}, "PBE0-D3(BJ) against ωB97M-V": {"on_each_member's_sign": {"agree": 4, "disagree": 0}, "on_each_pair's_order": {"agree": 4, "disagree": 0, "too_close_to_tell": 2}, "mean_difference": -22.5, "mean_absolute_difference_as_percent_of_the_mean_size": 16.7, "mean_absolute_difference_in_changes_between_members_as_percent_of_their_mean_size": 8.0}, "r²SCAN-D4 against ωB97M-V": {"on_each_member's_sign": {"agree": 4, "disagree": 0}, "on_each_pair's_order": {"agree": 4, "disagree": 0, "too_close_to_tell": 2}, "mean_difference": -53.9, "mean_absolute_difference_as_percent_of_the_mean_size": 40.0, "mean_absolute_difference_in_changes_between_members_as_percent_of_their_mean_size": 16.8}, "LC-ωPBE-D3(BJ) against ωB97M-V": {"on_each_member's_sign": {"agree": 4, "disagree": 0}, "on_each_pair's_order": {"agree": 4, "disagree": 0, "too_close_to_tell": 2}, "mean_difference": 20.1, "mean_absolute_difference_as_percent_of_the_mean_size": 14.9, "mean_absolute_difference_in_changes_between_members_as_percent_of_their_mean_size": 12.6}, "ωB97M-V in C-PCM against ωB97M-V": {"on_each_member's_sign": {"agree": 4, "disagree": 0}, "on_each_pair's_order": {"agree": 4, "disagree": 0, "too_close_to_tell": 2}, "mean_difference": 2.52, "mean_absolute_difference_as_percent_of_the_mean_size": 2.1, "mean_absolute_difference_in_changes_between_members_as_percent_of_their_mean_size": 44.2}}}]}